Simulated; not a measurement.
{"property": "nucleation of a metal on a surface: a small cluster, flat against heaped", "metal": "Au", "atoms": 2, "substrate": "bare RuO₂(110)", "series": ["Au clusters on bare RuO₂(110), by the number of atoms", "Clusters of 2 atoms on bare RuO₂(110), by the metal", "Clusters of 2 Au atoms, by the substrate"], "slab": "The slab was cut from the bulk crystal, with 3 trilayers. The lowest is held at the bulk's places. Its cell has 108 atoms. This slab's lowest state is magnetic in r²SCAN+rVV10, and more weakly so in RPBE, which wasn't checked against a measurement.", "method": "Plane-wave PAW DFT, with a dipole correction, a 3×3 k-mesh and 0.15 eV of Gaussian smearing, from which the energies are extrapolated to none. PBEsol (cutoff 510 eV) chose the structures. r²SCAN+rVV10 (570 eV) and RPBE (510 eV) relaxed those again wherever they give a value, with no wider search. All are on r²SCAN+rVV10's lattice. In the DFT code each final energy had a search for lower electronic states with collinear spins, which doesn't try every magnetic order. There is no spin–orbit, zero-point or thermal term, and no vibrations were calculated. The free atom is in each method's lowest state, which needn't be the real atom's.", "search": "The learned potentials PET-MAD-S v1.6.0 and PET-OMat-S v1.0.0 (with D3) and a third one relaxed 350 random, grown and altered starts, and any that split or came within 4.3 Å of its periodic image was dropped. PBEsol at 450 eV on a 2×2 k-mesh shifted off Γ began to relax 13 of their low structures, and went on with 7, of which 3 had the full settings. A potential also chose some of the relaxations' steps, but every structure here ends on DFT's own forces (at most 0.06 eV/Å, or 0.08 in the other relaxed methods). In RPBE the lone adatom is a lower one, at another site or spin than the one that is printed, from a separate search for its diffusion in the same cell. The clusters had no such search, so that is left out of the agreement on the binding's sign.", "definitions": "A cluster is heaped if an atom sits on top of others, or stands over 1.2 Å above one and clearly further from the slab, so an upright one counts. Any other is called flat, and can be tilted, puckered or even three-dimensional. Either may be a saddle. One under which a bond of the slab has parted counts apart, as reacted. Reactions, alloying and defects weren't searched for. But for their difference, the energies are of the lower of flat and heaped, and a positive binding is a gain.", "known_errors": "This method missed our own marks against measurements. In r²SCAN+rVV10, dimers' binding on metals had a median error of 47% (0.09 eV; always guessing the measured median gives 34%), too strong in 6 of 14, with the right sign in 10 of 11 changes over 0.1 eV. Lone atoms' binding, nearly all on metals, had a median error of 26% (0.53 eV; always guessing the measured median gives 15%), too strong in 21 of 26, with the right sign in 48 of 62 changes over 0.1 eV. Whether the flat cluster of six is the lower gave the observed wetting in 50 of 59 pairs, and wrongly said 'wets' in 9 and 'does not wet' in 0, while guessing that metals alone are wetted gets 50. No nitride, silica or passivated face was among these. A search of twice the effort from another seed, on 25 random pairs of this sort, ended over 0.1 eV lower for 8 of 129 structures and as much higher for 1 (by at most 1.2 eV, or 11% of that one's binding against free atoms). It found 6 forms that the first hadn't, and missed 3. With a denser mesh (and a metal one layer thicker) or a wider sheet, the binding per atom of 12 clusters of four against free atoms moved by at most 0.09 eV (2%). Heaped less flat moved by at most 0.11 eV (10% of its mean size), but for one case whose new search missed the lowest heap, by 2.0 eV.", "doubts": ["Some of these results are doubtful; see the notes after them."], "energies_eV": {"heaped less flat, for the whole cluster (positive if flat is lower)": {"PBEsol": 1.42, "r²SCAN+rVV10": 1.32, "RPBE": 0.86}, "binding per atom, against lone adatoms": {"PBEsol": 0.84, "r²SCAN+rVV10": 0.86, "RPBE": 0.59}, "binding of the last atom, against a lone adatom": {"PBEsol": 1.67, "r²SCAN+rVV10": 1.72, "RPBE": 1.18}, "energy per atom over the bulk metal": {"PBEsol": 1.02, "r²SCAN+rVV10": 1.08, "RPBE": 0.72}, "binding per atom, against free atoms": {"PBEsol": 2.72, "r²SCAN+rVV10": 2.74, "RPBE": 1.74}}, "agreement_on_the_sign": {"heaped less flat, for the whole cluster (positive if flat is lower)": "all 3 methods agree", "binding per atom, against lone adatoms": "all 2 methods agree"}, "structures_in_PBEsol": {"surface_cell_ang": [[11.25, 0.0], [-4.16, 10.45]], "flat": {"shape": "a line", "raised_atoms": 0, "distances_between_neighbours_ang": [2.5], "each_atom's_nearest_in_the_slab_ang": ["O 2.12", "O 2.12"], "heights_over_the_clean_slab's_highest_atom_but_H_ang": [1.27, 1.27], "largest_move_of_a_slab_atom_but_H_ang": 0.21, "bader_charge_e": 0.27, "atoms'_Hirshfeld_moments_muB": [0.0, 0.0], "moment_of_the_cell_muB": 3.5, "work_function_eV": 5.43, "binding_within_the_cluster_lifted_off_and_frozen_eV": 2.61, "binding_of_that_frozen_cluster_to_the_slab_eV": 2.82, "distance_to_its_periodic_image_ang": 10.1, "atoms_from_its_middle_ang": ["Au 0.70 1.03 0.00", "Au -0.70 -1.03 0.00"], "nearest_slab_atoms_ang": ["O 1.73 2.55 -1.07", "O -1.73 -2.55 -1.07", "Ru 0.00 0.00 -2.44", "O -1.98 -0.12 -2.46", "O 0.63 -1.88 -2.46", "O -0.63 1.88 -2.46", "O 1.98 0.12 -2.46", "Ru -0.51 -3.46 -2.36", "Ru -3.02 -1.76 -2.36", "Ru 0.51 3.46 -2.36", "Ru 3.02 1.76 -2.36"]}, "heaped": {"shape": "a line", "raised_atoms": 1, "distances_between_neighbours_ang": [2.46], "each_atom's_nearest_in_the_slab_ang": ["O 4.61", "O 2.16"], "heights_over_the_clean_slab's_highest_atom_but_H_ang": [3.28, 0.98], "largest_move_of_a_slab_atom_but_H_ang": 0.1, "bader_charge_e": 0.07, "atoms'_Hirshfeld_moments_muB": [0.0, 0.0], "moment_of_the_cell_muB": 3.6, "work_function_eV": 5.36, "binding_within_the_cluster_lifted_off_and_frozen_eV": 2.61, "binding_of_that_frozen_cluster_to_the_slab_eV": 1.4, "distance_to_its_periodic_image_ang": 11.0, "atoms_from_its_middle_ang": ["Au -0.24 -0.35 1.15", "Au 0.24 0.35 -1.15"], "nearest_slab_atoms_ang": ["O 0.57 0.79 -3.24", "Ru -1.42 0.63 -3.40", "Ru 1.16 -1.12 -3.40", "O -0.80 -1.24 -3.37", "O 0.38 3.28 -2.13", "O 2.95 1.54 -2.14", "Ru 1.69 2.44 -3.23"]}}, "lone_adatom": {"binding_against_the_free_atom_eV": {"PBEsol": 1.88, "r²SCAN+rVV10": 1.88, "RPBE": 1.15}, "in_PBEsol": {"each_atom's_nearest_in_the_slab_ang": ["O 2.18"], "heights_over_the_clean_slab's_highest_atom_but_H_ang": [1.18], "largest_move_of_a_slab_atom_but_H_ang": 0.23, "bader_charge_e": 0.11, "atoms'_Hirshfeld_moments_muB": [0.0], "moment_of_the_cell_muB": 4.6, "work_function_eV": 5.28}}, "free_atom's_unpaired_electrons": {"PBEsol": 1.0, "r²SCAN+rVV10": 1.0, "RPBE": 1.0}, "bulk_metal_cohesive_energy_eV": {"PBEsol": 3.73, "r²SCAN+rVV10": 3.82, "RPBE": 2.46}, "clean_slab_in_PBEsol": {"work_function_eV": 5.39}, "notes_on_the_results": {"doubts": ["The clean slab is magnetic in PBEsol, r²SCAN+rVV10 and RPBE, which may be an artefact, and the energies there include whatever of that magnetism the metal quenches."]}, "run_times": ["relaxations with a learned potential, and not DFT, 5 runs (109 to 110 atoms): 1 to 16 s each on one shared H100.", "search for a cluster's structures on the learned potential PET-MAD-S v1.6.0, 2 runs (109 to 110 atoms): 255 to 400 s each on 8 vCPUs (AMD EPYC, Intel Xeon).", "search for a cluster's structures on the learned potential PET-OMat-S v1.0.0, 2 runs (109 to 110 atoms): 302 to 342 s each on 8 vCPUs (AMD EPYC, Intel Xeon).", "PBEsol points of a first look at a cluster, in the DFT code, 6 runs (109 to 110 atoms): 101 to 568 s each on 16 vCPUs (AMD EPYC, AMD EPYC 9755, Intel Xeon, Intel Xeon 6975P-C).", "PBEsol points of a first look at a cluster (first steps chosen on PET-MAD-S v1.6.0, corrected to them), in the DFT code, 9 runs (109 to 110 atoms): 215 to 502 s each on 16 vCPUs (AMD EPYC, Intel Xeon, Intel Xeon 6975P-C).", "PBEsol points of a first look at a cluster (first steps chosen on PET-OMat-S v1.0.0, corrected to them), in the DFT code, 6 runs (109 to 110 atoms): 201 to 662 s each on 16 vCPUs (AMD EPYC 9755, Intel Xeon 6975P-C, Intel Xeon Platinum 8375C).", "PBEsol points that relax a cluster (first steps chosen on PET-OMat-S v1.0.0, corrected to them), in the DFT code (110 atoms): 209 s on 16 vCPUs (AMD EPYC).", "PBEsol points that relax a cluster, in the DFT code, 2 runs (109 to 110 atoms): 209 to 484 s each on 16 vCPUs (Intel Xeon, Intel Xeon 6975P-C).", "PBEsol points that relax a cluster (first steps chosen on PET-MAD-S v1.6.0, corrected to them), in the DFT code, 3 runs (109 to 110 atoms): 315 to 962 s each on 16 vCPUs (Intel Xeon, Intel Xeon Platinum 8488C).", "PBEsol points that relax a cluster, with the search for lower states (first steps chosen on PET-OMat-S v1.0.0, corrected to them), in the DFT code (110 atoms): 574 s on 32 vCPUs (AMD EPYC).", "PBEsol points that relax a cluster, with the search for lower states (first steps chosen on PET-MAD-S v1.6.0, corrected to them), in the DFT code, 2 runs (109 to 110 atoms): 858 to 2,982 s each on 32 vCPUs (AMD EPYC, AMD EPYC 9755).", "PBEsol points that relax a cluster, with the search for lower states, in the DFT code, 2 runs (109 to 110 atoms): 437 to 737 s each on 32 vCPUs (AMD EPYC, AMD EPYC 9755).", "r²SCAN+rVV10 points that relax a cluster, with the search for lower states (first steps chosen on PET-OMat-S v1.0.0, corrected to them), in the DFT code (110 atoms): 589 s on 32 vCPUs (AMD EPYC).", "RPBE points that relax a cluster, with the search for lower states (first steps chosen on PET-OMat-S v1.0.0, corrected to them), in the DFT code (110 atoms): 722 s on 32 vCPUs (AMD EPYC).", "PBEsol single points of a cluster lifted off its slab, with the search for lower states, in the DFT code, 2 runs (2 atoms): 15 to 39 s each on 8 vCPUs (AMD EPYC, Intel Xeon).", "r²SCAN+rVV10 points that relax a cluster, with the search for lower states (first steps chosen on PET-MAD-S v1.6.0, corrected to them), in the DFT code (110 atoms): 485 s on 32 vCPUs (AMD EPYC).", "RPBE points that relax a cluster, with the search for lower states (first steps chosen on PET-MAD-S v1.6.0, corrected to them), in the DFT code (110 atoms): 695 s on 32 vCPUs (Intel Xeon).", "r²SCAN+rVV10 relaxation of a clean slab (108 atoms): 725 s on 16 vCPUs (AMD EPYC).", "PBEsol relaxation of a clean slab, 2 runs (108 atoms): 105 to 591 s each on 16 vCPUs (AMD EPYC).", "test of whether clusters break a slab's bonds, on the learned potential PET-MAD-S v1.6.0 (112 atoms): 347 s on 4 vCPUs (AMD EPYC).", "test of whether clusters break a slab's bonds, on the learned potential PET-OMat-S v1.0.0 (112 atoms): 215 s on 4 vCPUs (AMD EPYC).", "drawing of a cluster's random starts, 14 runs (109 to 114 atoms): 3 to 4 s each on 4 vCPUs (AMD EPYC, Intel Xeon).", "r²SCAN+rVV10 points that relax a cluster, with the search for lower states, in the DFT code (109 atoms): 1,127 s on 32 vCPUs (AMD EPYC 9755).", "RPBE relaxation of a clean slab, 2 runs (108 atoms): 111 to 871 s each on 16 vCPUs (AMD EPYC, Intel Xeon).", "RPBE points that relax a cluster, with the search for lower states, in the DFT code (109 atoms): 1,651 s on 32 vCPUs (AMD EPYC 9755).", "PBEsol single point of a clean slab, with the search for lower states, in the DFT code (108 atoms): 368 s on 16 vCPUs (AMD EPYC).", "PBEsol states of a free atom in the DFT code (1 atoms): 11 s on 8 vCPUs (AMD EPYC).", "PBEsol relaxation of a bulk metal in the DFT code (1 atoms): 8 s on 8 vCPUs (AMD EPYC).", "r²SCAN+rVV10 single point of a clean slab, with the search for lower states, in the DFT code (108 atoms): 645 s on 16 vCPUs (AMD EPYC).", "r²SCAN+rVV10 states of a free atom in the DFT code (1 atoms): 41 s on 8 vCPUs (AMD EPYC).", "r²SCAN+rVV10 relaxation of a bulk metal in the DFT code (1 atoms): 11 s on 8 vCPUs (AMD EPYC).", "RPBE single point of a clean slab, with the search for lower states, in the DFT code (108 atoms): 355 s on 16 vCPUs (AMD EPYC).", "RPBE states of a free atom in the DFT code (1 atoms): 12 s on 8 vCPUs (AMD EPYC).", "RPBE relaxation of a bulk metal in the DFT code (1 atoms): 10 s on 8 vCPUs (AMD EPYC)."]}